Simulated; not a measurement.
{"material": "Fm-3m SrS(100) on P-3m1 Cs₂PtC₂(10-10)", "family": "junctions of semiconductors and insulators", "design": {"substrate": "Cs2PtC2", "film": "SrS", "fit": 1}, "method": "One abrupt interface between two stoichiometric slabs in vacuum, at 0 K, with the film strained to the substrate. Indices are on the axes of each space group's standard setting. Each crystal was relaxed beforehand in r²SCAN+rVV10 in VASP. The learned potential PET-MAD ranked its faces and endings, and with D3 chose the arrangement, and but for magnetic metals and some other magnets set the film's thinning and inner displacements and each slab's far face, which DFT holds as they are. r²SCAN+rVV10 in our DFT code (PAW, 480 eV, dipole correction) relaxed up to 6 Å on each side of the interface, and the same atoms of each slab alone, for up to three pairs of endings. The values are those of the pair with the highest work of separation less the cost of its two cuts, which is the potential's less what the bare slabs gain in DFT. Band edges are those of the unstrained bulk crystals in HSE06, plus any spin–orbit shift from r²SCAN in VASP, lined up by the atoms' potentials in each slab's middle, and followed to the interface along any field there.", "check_against_measurements": {"summary": "The valence offsets were compared with published measurements on 103 pairs, whatever face was measured, and the conduction offsets on 40, many of them derived from measured gaps. They were 0.91 and 0.93 eV off (root mean square). Half of the valence offsets were within 0.38 eV, but 19 missed by over 1 eV, and the worst by 3.9 eV. Sorted afterwards, those with a face that is said to be made neutral by a partly filled plane, or with a warning of a field, did no better than predicting no change, and those with a gap of over 6 eV were about 1.2 eV off. The work and the dipole are unchecked. About a fifth of the library was added after this comparison: most of its magnets, ordered alloys and semimetals, every crystal of over 24 atoms, and those with Pr, Nd or a noble gas.", "properties": {"valence offset": {"bar": "missed, with a mean error in a change of 0.92 eV, against a bar of 0.35 and 1.76 for predicting no change", "least_change_taken_as_resolved": "0.95 eV"}, "conduction offset": {"bar": "missed, with a mean error in a change of 0.70 eV, against a bar of 0.35 and 1.42 for predicting no change", "least_change_taken_as_resolved": "0.95 eV"}}}, "known_limit": "Our DFT code often warns that a k-mesh, which is shifted off Γ, lacks the crystal's symmetry. For 107 bulk crystals with that warning, the HSE06 gaps were within 0.1 eV of VASP's. Its effect on the slabs is untested.", "warnings": ["Nothing tests how far the two crystals would react in time, or whether this interface could be grown. Other faces, endings or oxygen contents can give very different values."], "substrate": {"formula": "Cs2PtC2", "space_group": "P-3m1", "lattice_lengths_A": [5.638, 5.638, 5.199], "face": "(10-10)", "cells_in_the_ending": 1, "outer_planes_before_relaxing": "Cs, PtC₂ at 1.6 Å", "on_the_relaxed_bare_face": "each element's outermost atom lies at a depth of 0.0 Å for Cs, 1.5 Å for C and 1.5 Å for Pt", "hse06_gap_eV": 1.51, "r2scan_rvv10_gap_without_spin_orbit_coupling_eV": 1.31, "spin_orbit_coupling_included": true, "bare_ionisation_energy_eV": 1.81, "bare_electron_affinity_eV": 0.3}, "film": {"formula": "SrS", "space_group": "Fm-3m", "lattice_lengths_A": [6.025, 6.025, 6.025], "face": "(100)", "cells_in_the_ending": 1, "outer_planes_before_relaxing": "SrS, SrS at 3.0 Å", "on_the_relaxed_bare_face": "each element's outermost atom lies at a depth of 0.0 Å for S and 0.1 Å for Sr", "note": "The lattice lengths are the unstrained crystal's, and the bare levels the strained film's.", "hse06_gap_eV": 3.42, "r2scan_rvv10_gap_without_spin_orbit_coupling_eV": 2.86, "spin_orbit_coupling_included": true, "bare_ionisation_energy_eV": 5.17, "bare_electron_affinity_eV": 1.76}, "fit": "8 cells of SrS(100) on 5 of Cs₂PtC₂(10-10), with [010] along [1-21-6], in 146.6 Å² and 221 atoms; the film is strained by +4.6% and −3.5% in the plane and +0.0% along its normal", "values": {"valence_offset_eV": -3.02, "conduction_offset_eV": -1.11, "work_of_separation_J_per_m2": 0.19, "shortest_distance_across_A": 3.53, "interface_dipole_eV": 0.35, "alignment": "staggered (type II), with the lower conduction edge in SrS and the higher valence edge in Cs₂PtC₂"}, "standard_errors": {}, "definitions": {"valence_offset_eV": "The film's valence edge less the substrate's.", "conduction_offset_eV": "The film's conduction edge less the substrate's.", "work_of_separation_J_per_m2": "The energy to part the interface into two relaxed slabs, with the film still strained.", "shortest_distance_across_A": "The shortest distance between an atom of the substrate and one of the film.", "interface_dipole_eV": "How far joining raises the film's levels against the substrate's, from where a common vacuum level puts them."}, "search": ["the learned potential PET-MAD, with D3's dispersion, relaxed 32 placings, and has a work of separation of 0.20 J/m² for this one", "Cs₂PtC₂ ends, before relaxing and in one cell of its face, in Cs, PtC₂ at 1.6 Å", "SrS ends, before relaxing and in one cell of its face, in SrS, SrS at 3.0 Å"], "other_endings": [], "bonding": "shortest distance across 3.53 Å (S–Cs, the film's atom first); contacts within 1.17 times their covalent radii and 0.7 Å of both atoms' shortest: S–Cs 3.4 per nm² at 3.53–3.96 Å, Sr–Cs 3.4 per nm² at 3.76–4.29 Å", "structure": {"cell_A": [[-10.397, 5.638, 0.0], [-5.199, -11.276, 0.0], [0.0, 0.0, 56.0]], "symbols": "Cs Pt C C Cs Cs Pt C C Cs Cs Pt C C Cs Cs Pt C C Cs Cs Pt C C Cs Cs Pt C C Cs Cs Pt C C Cs Cs Pt C C Cs Cs Pt C C Cs Cs Pt C C Cs Cs Pt C C Cs Cs Pt C C Cs Cs Pt C C Cs Cs Pt C C Cs Cs Pt C C Cs Cs Pt C C Cs Cs Pt C C Cs Cs Pt C C Cs Cs Pt C C Cs Cs Pt C C Cs Cs Pt C C Cs Cs Pt C C Cs Cs Pt C C Cs Cs Pt C C Cs Cs Pt C C Cs Sr S Sr S Sr S Sr S Sr S Sr S Sr S Sr S Sr S Sr S Sr S Sr S Sr S Sr S Sr S Sr S Sr S Sr S Sr S Sr S Sr S Sr S Sr S Sr S Sr S Sr S Sr S Sr S Sr S Sr S Sr S Sr S Sr S Sr S Sr S Sr S Sr S Sr S Sr S Sr S Sr S Sr S Sr S Sr S Sr S Sr S Sr S Sr S", "substrate_atoms": 125, "positions_from_the_learned_potential_A": [[-6.79, -2.8, 7.43], [-10.11, -5.63, 8.99], [-6.88, -5.62, 9.02], [-8.14, -5.63, 9.0], [-8.97, -2.81, 10.67], [-6.64, -0.0, 12.24], [-10.4, -2.82, 13.87], [-7.16, -2.82, 13.87], [-8.43, -2.82, 13.87], [-8.96, -5.64, 15.5], [-6.64, -2.82, 17.13], [-10.4, -5.64, 18.75], [-7.16, -5.64, 18.75], [-8.43, -5.64, 18.75], [-8.96, -2.82, 20.38], [-6.64, -0.0, 22.01], [-10.4, -2.82, 23.64], [-7.16, -2.82, 23.64], [-8.43, -2.82, 23.64], [-8.97, -5.63, 25.31], [-6.61, -2.8, 26.89], [-10.57, -5.66, 28.54], [-7.34, -5.61, 28.56], [-8.6, -5.63, 28.54], [-8.97, -2.81, 30.04], [-6.79, 2.84, 7.43], [-10.11, 0.01, 8.99], [-6.88, 0.01, 9.02], [-8.14, 0.01, 9.0], [-8.97, 2.82, 10.67], [-11.84, -5.64, 12.24], [-10.4, 2.82, 13.87], [-7.16, 2.82, 13.87], [-8.43, 2.82, 13.87], [-8.96, 0.0, 15.5], [-6.64, 2.82, 17.13], [-10.4, 0.0, 18.75], [-7.16, 0.0, 18.75], [-8.43, 0.0, 18.75], [-8.96, 2.82, 20.38], [-11.84, -5.64, 22.01], [-10.4, 2.82, 23.64], [-7.16, 2.82, 23.64], [-8.43, 2.82, 23.64], [-8.96, -0.0, 25.29], [-6.65, 2.82, 26.88], [-10.57, -0.04, 28.53], [-7.34, 0.02, 28.54], [-8.6, -0.0, 28.5], [-8.98, 2.76, 30.07], [-1.59, -2.8, 7.43], [-4.91, -5.63, 8.99], [-12.07, 0.01, 9.02], [-2.94, -5.63, 9.0], [-3.77, -2.81, 10.67], [-1.44, -0.0, 12.24], [-5.2, -2.82, 13.87], [-1.96, -2.82, 13.87], [-3.23, -2.82, 13.87], [-3.76, -5.64, 15.5], [-1.44, -2.82, 17.13], [-5.2, -5.64, 18.75], [-12.36, 0.0, 18.75], [-3.23, -5.64, 18.75], [-3.76, -2.82, 20.38], [-1.44, -0.0, 22.01], [-5.2, -2.82, 23.64], [-1.96, -2.82, 23.64], [-3.23, -2.82, 23.64], [-3.79, -5.65, 25.31], [-1.47, -2.86, 26.88], [-5.37, -5.62, 28.56], [-12.54, -0.05, 28.55], [-3.41, -5.67, 28.54], [-3.79, -2.77, 30.1], [-6.79, -8.44, 7.43], [-4.91, 0.01, 8.99], [-1.68, 0.01, 9.02], [-2.94, 0.01, 9.0], [-8.97, -8.45, 10.67], [-6.64, -5.64, 12.24], [-10.4, -8.46, 13.87], [-7.16, -8.46, 13.87], [-8.43, -8.46, 13.87], [-3.76, 0.0, 15.5], [-6.64, -8.46, 17.13], [-5.2, 0.0, 18.75], [-1.96, 0.0, 18.75], [-3.23, 0.0, 18.75], [-8.96, -8.46, 20.38], [-6.64, -5.64, 22.01], [-10.4, -8.46, 23.64], [-7.16, -8.46, 23.64], [-8.43, -8.46, 23.64], [-3.74, 0.0, 25.29], [-6.67, -8.43, 26.92], [-5.37, 0.05, 28.54], [-2.14, 0.0, 28.45], [-3.4, 0.04, 28.49], [-9.02, -8.38, 30.18], [-11.99, -2.8, 7.43], [-15.31, -5.63, 8.99], [-12.07, -5.62, 9.02], [-13.34, -5.63, 9.0], [-14.16, -2.81, 10.67], [-11.84, -0.0, 12.24], [-5.2, -8.46, 13.87], [-12.36, -2.82, 13.87], [-13.63, -2.82, 13.87], [-14.16, -5.64, 15.5], [-11.84, -2.82, 17.13], [-5.2, -11.28, 18.75], [-12.36, -5.64, 18.75], [-13.63, -5.64, 18.75], [-14.16, -2.82, 20.38], [-11.84, -0.0, 22.01], [-5.2, -8.46, 23.64], [-12.36, -2.82, 23.64], [-13.63, -2.82, 23.64], [-14.17, -5.65, 25.23], [-11.84, -2.85, 26.87], [-0.17, -0.04, 28.38], [-12.54, -5.68, 28.49], [-13.8, -5.69, 28.41], [-14.13, -2.97, 30.08], [-8.42, -2.57, 48.52], [-11.02, -1.16, 48.57], [-9.72, -5.39, 45.59], [-8.42, -2.57, 45.57], [-8.43, -2.57, 42.57], [-9.73, -5.39, 42.57], [-9.73, -5.39, 39.56], [-8.43, -2.57, 39.56], [-8.43, -2.57, 36.56], [-9.74, -5.39, 36.52], [-9.75, -5.4, 33.6], [-8.44, -2.58, 33.52], [-3.22, -5.39, 48.52], [-5.82, -3.98, 48.57], [-4.52, -8.21, 45.59], [-3.23, -5.39, 45.57], [-3.23, -5.39, 42.57], [-4.53, -8.21, 42.57], [-4.53, -8.21, 39.56], [-3.23, -5.39, 39.56], [-3.23, -5.38, 36.57], [-4.53, -8.2, 36.58], [-4.56, -8.19, 33.73], [-3.24, -5.37, 33.51], [-4.52, -1.16, 48.52], [-7.12, 0.25, 48.57], [-5.82, -3.98, 45.59], [-4.53, -1.16, 45.57], [-4.53, -1.16, 42.57], [-5.83, -3.98, 42.57], [-5.83, -3.98, 39.56], [-4.53, -1.16, 39.56], [-4.54, -1.19, 36.57], [-5.84, -3.99, 36.54], [-5.85, -4.05, 33.63], [-4.51, -1.22, 33.5], [-5.82, 3.06, 48.52], [-8.42, 4.47, 48.57], [-7.12, 0.25, 45.59], [-5.82, 3.07, 45.57], [-5.83, 3.07, 42.57], [-7.13, 0.25, 42.57], [-7.13, 0.25, 39.56], [-5.83, 3.07, 39.56], [-5.83, 3.06, 36.56], [-7.12, 0.24, 36.51], [-7.09, 0.23, 33.56], [-5.81, 3.05, 33.46], [-9.72, 1.66, 48.52], [-1.92, -2.57, 48.57], [-11.02, -1.16, 45.59], [-9.72, 1.66, 45.57], [-9.73, 1.66, 42.57], [-11.03, -1.16, 42.57], [-11.03, -1.16, 39.56], [-9.73, 1.66, 39.56], [-9.7, 1.65, 36.56], [-11.02, -1.15, 36.52], [-11.04, -1.1, 33.59], [-9.69, 1.69, 33.5], [-0.62, 0.25, 48.52], [-3.22, 1.66, 48.57], [-1.92, -2.57, 45.59], [-0.63, 0.25, 45.57], [-0.63, 0.25, 42.57], [-1.93, -2.57, 42.57], [-1.93, -2.57, 39.56], [-0.63, 0.25, 39.56], [-0.62, 0.24, 36.59], [-1.92, -2.57, 36.57], [-1.89, -2.56, 33.7], [-0.61, 0.26, 33.56], [-7.12, -6.8, 48.52], [-9.72, -5.39, 48.57], [-3.22, 1.66, 45.59], [-7.12, -6.8, 45.57], [-7.13, -6.8, 42.57], [-3.23, 1.66, 42.57], [-3.23, 1.66, 39.56], [-7.13, -6.8, 39.56], [-7.15, -6.8, 36.58], [-3.23, 1.64, 36.57], [-3.21, 1.59, 33.7], [-7.17, -6.85, 33.51], [-12.32, -3.98, 48.52], [-4.52, -8.21, 48.57], [-8.42, 4.48, 45.59], [-12.32, -3.98, 45.57], [-12.33, -3.98, 42.57], [-8.43, 4.48, 42.57], [-8.43, 4.48, 39.56], [-12.33, -3.98, 39.56], [-12.31, -3.96, 36.56], [-8.41, 4.49, 36.55], [-8.4, 4.54, 33.67], [-12.34, -3.93, 33.48]], "relaxed_positions_A": [[-6.79, -2.8, 7.43], [-10.11, -5.63, 8.99], [-6.88, -5.62, 9.02], [-8.14, -5.63, 9.0], [-8.97, -2.81, 10.67], [-6.64, 0.0, 12.24], [-10.4, -2.82, 13.87], [-7.16, -2.82, 13.87], [-8.43, -2.82, 13.87], [-8.96, -5.64, 15.5], [-6.64, -2.82, 17.13], [-10.4, -5.64, 18.75], [-7.16, -5.64, 18.75], [-8.43, -5.64, 18.75], [-8.96, -2.82, 20.38], [-6.64, 0.0, 22.01], [-10.4, -2.82, 23.64], [-7.16, -2.82, 23.64], [-8.43, -2.82, 23.64], [-8.97, -5.64, 25.3], [-6.6, -2.8, 26.86], [-10.6, -5.66, 28.6], [-7.36, -5.61, 28.57], [-8.63, -5.63, 28.55], [-8.88, -2.82, 29.98], [-6.79, 2.84, 7.43], [-10.11, 0.01, 8.99], [-6.88, 0.01, 9.02], [-8.14, 0.01, 9.0], [-8.97, 2.82, 10.67], [-11.84, -5.64, 12.24], [-10.4, 2.82, 13.87], [-7.16, 2.82, 13.87], [-8.43, 2.82, 13.87], [-8.96, 0.0, 15.5], [-6.64, 2.82, 17.13], [-10.4, 0.0, 18.75], [-7.16, 0.0, 18.75], [-8.43, 0.0, 18.75], [-8.96, 2.82, 20.38], [-11.84, -5.64, 22.01], [-10.4, 2.82, 23.64], [-7.16, 2.82, 23.64], [-8.43, 2.82, 23.64], [-8.97, -0.0, 25.3], [-6.64, 2.82, 26.87], [-10.6, -0.04, 28.58], [-7.36, 0.01, 28.6], [-8.63, -0.02, 28.56], [-8.92, 2.73, 30.05], [-1.59, -2.8, 7.43], [-4.91, -5.63, 8.99], [-12.07, 0.01, 9.02], [-2.94, -5.63, 9.0], [-3.77, -2.81, 10.67], [-1.44, 0.0, 12.24], [-5.2, -2.82, 13.87], [-1.96, -2.82, 13.87], [-3.23, -2.82, 13.87], [-3.76, -5.64, 15.5], [-1.44, -2.82, 17.13], [-5.2, -5.64, 18.75], [-12.36, 0.0, 18.75], [-3.23, -5.64, 18.75], [-3.76, -2.82, 20.38], [-1.44, 0.0, 22.01], [-5.2, -2.82, 23.64], [-1.96, -2.82, 23.64], [-3.23, -2.82, 23.64], [-3.78, -5.65, 25.3], [-1.44, -2.85, 26.87], [-5.4, -5.62, 28.57], [-12.56, -0.04, 28.58], [-3.43, -5.65, 28.56], [-3.73, -2.76, 30.04], [-6.79, -8.44, 7.43], [-4.91, 0.01, 8.99], [-1.68, 0.01, 9.02], [-2.94, 0.01, 9.0], [-8.97, -8.45, 10.67], [-6.64, -5.64, 12.24], [-10.4, -8.46, 13.87], [-7.16, -8.46, 13.87], [-8.43, -8.46, 13.87], [-3.76, 0.0, 15.5], [-6.64, -8.46, 17.13], [-5.2, 0.0, 18.75], [-1.96, 0.0, 18.75], [-3.23, 0.0, 18.75], [-8.96, -8.46, 20.38], [-6.64, -5.64, 22.01], [-10.4, -8.46, 23.64], [-7.16, -8.46, 23.64], [-8.43, -8.46, 23.64], [-3.76, 0.01, 25.3], [-6.64, -8.45, 26.89], [-5.4, 0.04, 28.59], [-2.16, 0.01, 28.54], [-3.43, 0.05, 28.55], [-8.94, -8.35, 30.09], [-11.99, -2.8, 7.43], [-15.31, -5.63, 8.99], [-12.07, -5.62, 9.02], [-13.34, -5.63, 9.0], [-14.16, -2.81, 10.67], [-11.84, 0.0, 12.24], [-5.2, -8.46, 13.87], [-12.36, -2.82, 13.87], [-13.63, -2.82, 13.87], [-14.16, -5.64, 15.5], [-11.84, -2.82, 17.13], [-5.2, -11.28, 18.75], [-12.36, -5.64, 18.75], [-13.63, -5.64, 18.75], [-14.16, -2.82, 20.38], [-11.84, 0.0, 22.01], [-5.2, -8.46, 23.64], [-12.36, -2.82, 23.64], [-13.63, -2.82, 23.64], [-14.19, -5.64, 25.28], [-11.81, -2.85, 26.86], [-0.2, -0.04, 28.52], [-12.56, -5.68, 28.59], [-13.83, -5.7, 28.53], [-14.01, -2.91, 30.03], [-8.42, -2.57, 48.46], [-11.02, -1.16, 48.51], [-9.72, -5.39, 45.52], [-8.42, -2.57, 45.51], [-8.43, -2.57, 42.51], [-9.72, -5.39, 42.51], [-9.72, -5.39, 39.5], [-8.43, -2.57, 39.5], [-8.43, -2.57, 36.47], [-9.74, -5.39, 36.46], [-9.76, -5.41, 33.46], [-8.43, -2.58, 33.48], [-3.22, -5.39, 48.46], [-5.82, -3.98, 48.51], [-4.52, -8.21, 45.52], [-3.22, -5.39, 45.51], [-3.23, -5.39, 42.51], [-4.53, -8.21, 42.51], [-4.53, -8.21, 39.5], [-3.23, -5.39, 39.5], [-3.22, -5.38, 36.5], [-4.53, -8.2, 36.54], [-4.56, -8.18, 33.65], [-3.24, -5.37, 33.53], [-4.52, -1.16, 48.46], [-7.12, 0.25, 48.51], [-5.82, -3.98, 45.52], [-4.52, -1.16, 45.51], [-4.53, -1.16, 42.51], [-5.83, -3.98, 42.51], [-5.83, -3.98, 39.5], [-4.53, -1.16, 39.5], [-4.54, -1.19, 36.49], [-5.84, -4.0, 36.5], [-5.85, -4.05, 33.54], [-4.51, -1.23, 33.5], [-5.82, 3.06, 48.46], [-8.42, 4.47, 48.51], [-7.12, 0.25, 45.52], [-5.82, 3.07, 45.51], [-5.83, 3.07, 42.51], [-7.13, 0.25, 42.51], [-7.13, 0.25, 39.5], [-5.83, 3.07, 39.5], [-5.83, 3.06, 36.46], [-7.12, 0.24, 36.46], [-7.09, 0.23, 33.43], [-5.82, 3.05, 33.43], [-9.72, 1.65, 48.46], [-1.92, -2.57, 48.51], [-11.02, -1.16, 45.52], [-9.72, 1.66, 45.51], [-9.72, 1.66, 42.51], [-11.02, -1.16, 42.51], [-11.02, -1.16, 39.5], [-9.72, 1.66, 39.5], [-9.7, 1.66, 36.48], [-11.02, -1.14, 36.48], [-11.03, -1.09, 33.48], [-9.69, 1.7, 33.49], [-0.62, 0.25, 48.46], [-3.22, 1.65, 48.51], [-1.92, -2.57, 45.52], [-0.62, 0.25, 45.51], [-0.63, 0.25, 42.51], [-1.93, -2.57, 42.51], [-1.93, -2.57, 39.5], [-0.63, 0.25, 39.5], [-0.62, 0.24, 36.52], [-1.91, -2.57, 36.53], [-1.89, -2.56, 33.62], [-0.61, 0.26, 33.56], [-7.12, -6.8, 48.46], [-9.72, -5.39, 48.51], [-3.22, 1.66, 45.52], [-7.12, -6.8, 45.51], [-7.13, -6.8, 42.51], [-3.23, 1.66, 42.51], [-3.23, 1.66, 39.5], [-7.13, -6.8, 39.5], [-7.15, -6.8, 36.5], [-3.23, 1.64, 36.52], [-3.22, 1.58, 33.6], [-7.17, -6.86, 33.51], [-12.32, -3.98, 48.46], [-4.52, -8.21, 48.51], [-8.42, 4.48, 45.52], [-12.32, -3.98, 45.51], [-12.32, -3.98, 42.51], [-8.43, 4.48, 42.51], [-8.43, 4.48, 39.5], [-12.32, -3.98, 39.5], [-12.31, -3.96, 36.48], [-8.41, 4.49, 36.5], [-8.4, 4.55, 33.55], [-12.34, -3.91, 33.47]], "largest_force_eV_per_A": 0.038}, "run_times": ["structure search with the learned potential PET-MAD and D3 (221 atoms): 615 s on 16 vCPUs (AMD EPYC).", "r²SCAN+rVV10 potentials and edges of a bulk crystal in our DFT code, 2 runs (2 to 5 atoms): 4 to 6 s each on 16 vCPUs (AMD EPYC).", "HSE06 band edges of a bulk crystal in our DFT code, 2 runs (2 to 5 atoms): 4 to 8 s each on 16 vCPUs (AMD EPYC).", "r²SCAN+rVV10 relaxation of a slab in our DFT code, 3 runs (96 to 221 atoms): 70 to 1,101 s each on 16 vCPUs (AMD EPYC, Intel Xeon).", "r²SCAN+rVV10 single point of a slab in our DFT code, 3 runs (96 to 221 atoms): 49 to 350 s each on 16 vCPUs (AMD EPYC, Intel Xeon)."]}